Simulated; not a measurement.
{"series": "Wet etching by H₂O₂ with F⁻, as an oxidant, with 3 further water molecules: Si–SiH₃, with H or SiH₃ on the centre", "what_changes": "the number of SiH₃ groups on the centre", "about": "These values are gathered from the members' own records, and the series may have further members that aren't given here. A pair of members is compared in the methods that have both. The methods disagree on it if two put it in opposite orders, each by more than any stated margin, and it's otherwise too close to tell if one is within that margin. Signs are counted likewise. A percentage is null where the mean size is within the margin. Agreement between methods doesn't show that they're right.", "quantities": [{"quantity": "the free-energy barrier at 25 °C, in kJ/mol, as the largest rise from the separate reactants, their complex or an intermediate", "methods_and_checks": ["Each cluster is a free molecule, whose name gives the bond that breaks after a dash, or as atoms 1 and 2 of its SMILES, and one step's rate isn't a film's etch rate. The functionals' values are def2-TZVPD single points by PySCF 2.15.1, in SMD water unless another continuum is named, on B3LYP-D4's structures, which a learned potential proposed, and with B3LYP-D4's vibrations. Any CCSD(T) is Psi4 1.11's DLPNO, with MP2's correction to the basis limit and ωB97M-V's solvation. The separate reactants are the cluster alone, and the etchant with its waters, each at 1 mol/L but for water, which is pure. Every method's barrier is along the path whose top is the lowest found by ωB97M-V, though it may start from a minimum beside that path, and every method's highest free energy is on that same path, which needn't be the lowest by the other methods. These calculations missed their check against measurements. ωB97M-V's barriers are 13 kJ/mol (17%) off on average for molecules in water, and order 49 of 53 clearly different pairs rightly, but its differences are about as far off as the measured ones are large. Against films' etch rates it's 27 kJ/mol (30%) off for Si, Ge and their compounds, and 44 (54%) too low for metals' oxides. It orders only 24 of 35 clear pairs of films rightly, and wrongly makes nitride faster than silica in dilute HF, and Ge slower than Si in H₂O₂.", "In our oxidations by peroxides, ωB97M-V is on average 14 kJ/mol (about 12% of the barrier) above CCSD(T) at 100 highest saddles whose O–O is over 1.7 Å, by up to 49, but on average level with it at 292 shorter ones. So a barrier with a long O–O is probably too high, and its choice between two mechanisms with unlike O–O lengths is unreliable.", "The products' complex is the lowest oxidised form that was found, which may lie further steps beyond the last saddle.", "The etchant's parts start together, and the cost of bringing them together from a dilute bath is left out."], "members": [{"member": "SiH₃–SiH₃", "note": "Oxidation in several steps. Its zero leaves out the coming together of F⁻ and H₂O₂ from a dilute bath, whose free energy is −6 kJ/mol by ωB97M-V at 1 mol/L, from three waters round each.", "ωB97M-V": 118.3, "PBE0-D3(BJ)": 104.9, "r²SCAN-D4": 73.4, "LC-ωPBE-D3(BJ)": 144.7, "CCSD(T)": 117.4, "ωB97M-V in C-PCM": 107.2}, {"member": "SiH₂(SiH₃)–SiH₃", "note": "Oxidation in several steps. Its zero leaves out the coming together of F⁻ and H₂O₂ from a dilute bath, whose free energy is −6 kJ/mol by ωB97M-V at 1 mol/L, from three waters round each.", "ωB97M-V": 122.8, "PBE0-D3(BJ)": 107.3, "r²SCAN-D4": 78.8, "LC-ωPBE-D3(BJ)": 149.6, "CCSD(T)": 116.9, "ωB97M-V in C-PCM": 108.9}, {"member": "SiH(SiH₃)₂–SiH₃", "note": "Oxidation in several steps. Its zero leaves out the coming together of F⁻ and H₂O₂ from a dilute bath, whose free energy is −6 kJ/mol by ωB97M-V at 1 mol/L, from three waters round each.", "ωB97M-V": 124.2, "PBE0-D3(BJ)": 109.5, "r²SCAN-D4": 77.0, "LC-ωPBE-D3(BJ)": 154.6, "ωB97M-V in C-PCM": 115.3}, {"member": "Si(SiH₃)₃–SiH₃", "note": "Oxidation in several steps. Its zero leaves out the coming together of F⁻ and H₂O₂ from a dilute bath, whose free energy is −6 kJ/mol by ωB97M-V at 1 mol/L, from three waters round each.", "ωB97M-V": 103.6, "PBE0-D3(BJ)": 102.9, "r²SCAN-D4": 81.3, "LC-ωPBE-D3(BJ)": 145.7, "ωB97M-V in C-PCM": 101.9}], "agreement": {"margin": 4.0, "all methods": {"on_each_member's_sign": {"agree": 4, "disagree": 0}, "on_each_pair's_order": {"agree": 0, "disagree": 2, "too_close_to_tell": 4}}, "PBE0-D3(BJ) against ωB97M-V": {"on_each_member's_sign": {"agree": 4, "disagree": 0}, "on_each_pair's_order": {"agree": 3, "disagree": 0, "too_close_to_tell": 3}, "mean_difference": -11.1, "mean_absolute_difference_as_percent_of_the_mean_size": 9.4, "mean_absolute_difference_in_changes_between_members_as_percent_of_their_mean_size": 68.9}, "r²SCAN-D4 against ωB97M-V": {"on_each_member's_sign": {"agree": 4, "disagree": 0}, "on_each_pair's_order": {"agree": 1, "disagree": 2, "too_close_to_tell": 3}, "mean_difference": -39.6, "mean_absolute_difference_as_percent_of_the_mean_size": 33.8, "mean_absolute_difference_in_changes_between_members_as_percent_of_their_mean_size": 114.0}, "LC-ωPBE-D3(BJ) against ωB97M-V": {"on_each_member's_sign": {"agree": 4, "disagree": 0}, "on_each_pair's_order": {"agree": 3, "disagree": 0, "too_close_to_tell": 3}, "mean_difference": 31.4, "mean_absolute_difference_as_percent_of_the_mean_size": 26.8, "mean_absolute_difference_in_changes_between_members_as_percent_of_their_mean_size": 76.5}, "ωB97M-V in C-PCM against ωB97M-V": {"on_each_member's_sign": {"agree": 4, "disagree": 0}, "on_each_pair's_order": {"agree": 4, "disagree": 0, "too_close_to_tell": 2}, "mean_difference": -8.9, "mean_absolute_difference_as_percent_of_the_mean_size": 7.6, "mean_absolute_difference_in_changes_between_members_as_percent_of_their_mean_size": 58.5}, "CCSD(T) against ωB97M-V": {"on_each_member's_sign": {"agree": 2, "disagree": 0}, "on_each_pair's_order": {"agree": 0, "disagree": 0, "too_close_to_tell": 1}, "mean_difference": -3.4, "mean_absolute_difference_as_percent_of_the_mean_size": 2.8, "mean_absolute_difference_in_changes_between_members_as_percent_of_their_mean_size": 111.1}}}, {"quantity": "the path's highest free energy above the separate reactants at 25 °C, in kJ/mol", "methods_and_checks": ["Each cluster is a free molecule, whose name gives the bond that breaks after a dash, or as atoms 1 and 2 of its SMILES, and one step's rate isn't a film's etch rate. The functionals' values are def2-TZVPD single points by PySCF 2.15.1, in SMD water unless another continuum is named, on B3LYP-D4's structures, which a learned potential proposed, and with B3LYP-D4's vibrations. Any CCSD(T) is Psi4 1.11's DLPNO, with MP2's correction to the basis limit and ωB97M-V's solvation. The separate reactants are the cluster alone, and the etchant with its waters, each at 1 mol/L but for water, which is pure. Every method's barrier is along the path whose top is the lowest found by ωB97M-V, though it may start from a minimum beside that path, and every method's highest free energy is on that same path, which needn't be the lowest by the other methods. These calculations missed their check against measurements. ωB97M-V's barriers are 13 kJ/mol (17%) off on average for molecules in water, and order 49 of 53 clearly different pairs rightly, but its differences are about as far off as the measured ones are large. Against films' etch rates it's 27 kJ/mol (30%) off for Si, Ge and their compounds, and 44 (54%) too low for metals' oxides. It orders only 24 of 35 clear pairs of films rightly, and wrongly makes nitride faster than silica in dilute HF, and Ge slower than Si in H₂O₂.", "In our oxidations by peroxides, ωB97M-V is on average 14 kJ/mol (about 12% of the barrier) above CCSD(T) at 100 highest saddles whose O–O is over 1.7 Å, by up to 49, but on average level with it at 292 shorter ones. So a barrier with a long O–O is probably too high, and its choice between two mechanisms with unlike O–O lengths is unreliable.", "The products' complex is the lowest oxidised form that was found, which may lie further steps beyond the last saddle.", "The etchant's parts start together, and the cost of bringing them together from a dilute bath is left out."], "members": [{"member": "SiH₃–SiH₃", "ωB97M-V": 118.3, "PBE0-D3(BJ)": 104.9, "r²SCAN-D4": 73.4, "LC-ωPBE-D3(BJ)": 144.7, "CCSD(T)": 117.4, "ωB97M-V in C-PCM": 107.2}, {"member": "SiH₂(SiH₃)–SiH₃", "ωB97M-V": 122.8, "PBE0-D3(BJ)": 107.3, "r²SCAN-D4": 78.8, "LC-ωPBE-D3(BJ)": 149.6, "CCSD(T)": 116.9, "ωB97M-V in C-PCM": 108.9}, {"member": "SiH(SiH₃)₂–SiH₃", "ωB97M-V": 124.2, "PBE0-D3(BJ)": 109.5, "r²SCAN-D4": 77.0, "LC-ωPBE-D3(BJ)": 154.6, "ωB97M-V in C-PCM": 115.3}, {"member": "Si(SiH₃)₃–SiH₃", "ωB97M-V": 103.6, "PBE0-D3(BJ)": 102.9, "r²SCAN-D4": 81.3, "LC-ωPBE-D3(BJ)": 145.7, "ωB97M-V in C-PCM": 101.9}], "agreement": {"margin": 4.0, "all methods": {"on_each_member's_sign": {"agree": 4, "disagree": 0}, "on_each_pair's_order": {"agree": 0, "disagree": 2, "too_close_to_tell": 4}}, "PBE0-D3(BJ) against ωB97M-V": {"on_each_member's_sign": {"agree": 4, "disagree": 0}, "on_each_pair's_order": {"agree": 3, "disagree": 0, "too_close_to_tell": 3}, "mean_difference": -11.1, "mean_absolute_difference_as_percent_of_the_mean_size": 9.4, "mean_absolute_difference_in_changes_between_members_as_percent_of_their_mean_size": 68.9}, "r²SCAN-D4 against ωB97M-V": {"on_each_member's_sign": {"agree": 4, "disagree": 0}, "on_each_pair's_order": {"agree": 1, "disagree": 2, "too_close_to_tell": 3}, "mean_difference": -39.6, "mean_absolute_difference_as_percent_of_the_mean_size": 33.8, "mean_absolute_difference_in_changes_between_members_as_percent_of_their_mean_size": 114.0}, "LC-ωPBE-D3(BJ) against ωB97M-V": {"on_each_member's_sign": {"agree": 4, "disagree": 0}, "on_each_pair's_order": {"agree": 3, "disagree": 0, "too_close_to_tell": 3}, "mean_difference": 31.4, "mean_absolute_difference_as_percent_of_the_mean_size": 26.8, "mean_absolute_difference_in_changes_between_members_as_percent_of_their_mean_size": 76.5}, "ωB97M-V in C-PCM against ωB97M-V": {"on_each_member's_sign": {"agree": 4, "disagree": 0}, "on_each_pair's_order": {"agree": 4, "disagree": 0, "too_close_to_tell": 2}, "mean_difference": -8.9, "mean_absolute_difference_as_percent_of_the_mean_size": 7.6, "mean_absolute_difference_in_changes_between_members_as_percent_of_their_mean_size": 58.5}, "CCSD(T) against ωB97M-V": {"on_each_member's_sign": {"agree": 2, "disagree": 0}, "on_each_pair's_order": {"agree": 0, "disagree": 0, "too_close_to_tell": 1}, "mean_difference": -3.4, "mean_absolute_difference_as_percent_of_the_mean_size": 2.8, "mean_absolute_difference_in_changes_between_members_as_percent_of_their_mean_size": 111.1}}}]}